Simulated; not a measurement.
{"subject": "Segregation of S to the Σ5 (001) twist boundary of Ir (fcc)", "series": ["Guests at the Σ5 (001) twist boundary of Ir (fcc), in which the guest changes", "S at the grain boundaries of Ir (fcc), in which the boundary changes", "S at the Σ5 (001) twist boundary of fcc metals, in which the host changes"], "method": "Plane-wave PAW r²SCAN, at a cutoff of 570 eV, with no spin–orbit coupling, zero-point energy or entropy. The periodic cell has 140 sites and one guest for every 0.74 nm² of the boundary, 8.6 Å from its images. Its size is fixed, and its second boundary, whose atoms are held, is 13.7 Å away. The learned potential PET-MAD proposed forms at the boundary from 88 starts. r²SCAN relaxed 10 of those forms, mostly the likeliest to be lowest. The perfect crystal, in a cell of 108 sites, was searched likewise. The starts had the guest both on sites and in holes, and an atom that it replaces goes to the perfect crystal. The boundary has more symmetry than the whole cell, so some of the forms that were relaxed may be near copies. Only the lowest of any that match is listed. A guest beside a vacancy wasn't tried, and a large one may lie lower there. Relaxations ran to 0.015 eV/Å, looser than the program's default, on 5 k-points with a Gaussian smearing of 0.25 eV. Each energy is a single point on 28 k-points, at a smearing of 0.15 eV, with a search for lower electronic states, extrapolated to no smearing. In those the program solves a few k-points and interpolates to the rest, which isn't its default, and the search's trials take a coarser mesh. The other cells' meshes are about as dense. The other methods are such single points on r²SCAN's lowest structures, scaled to their own volume of Ir: PBEsol (330 eV, lengths × 0.9959) and RPBE (330 eV, lengths × 1.011). Neighbours are an element's atoms up to 1.25 times as far as its nearest. A segregation energy is a form's energy less that of the guest's lowest form in the perfect crystal, so a negative one means that the boundary binds it. Whether the guest would dissolve or precipitate isn't tested.", "known_errors": "In our tests on 14 cases in metals, twice the area moved the lowest segregation energy by 0.04 eV on average (6% of the mean size, and at most 0.20 eV), and the change in the work of separation by 0.05 eV on average (5% of the mean size, and at most 0.39 eV). Harder searches on other potentials found a form over 0.05 eV lower, in the bulk or at the boundary, in none of 40 random cases, and on the faces in 1 of 40.", "lab_check": "This sort missed its lab check, of segregation energies in metals. Differences between guests' enthalpies in one metal were off by 0.43 eV, or 139% of their measured size. The median of three of our higher-energy boundaries stood for a polycrystal. Ours is the lowest site's energy at 0 K, while a measurement is made hot, and averages over many sites.", "clean_boundary": {"method": "r²SCAN", "crystal": "fcc", "sigma": 5, "disorientation_deg": 36.87, "energy_J_m2": 1.34, "excess_volume_A": 0.26, "work_of_separation_J_m2": 4.97, "roomiest_hole_radius_A": 2.02, "roomiest_hole_radius_in_the_bulk_A": 1.92, "repeat_in_coincidence_cells": 1, "found_by": "A search of 1,067 trials on interatomic potentials, ranked by the learned PET-MAD, varied the grains' slide, the boundary's number of atoms and its repeat, at the crystal's composition. r²SCAN relaxed the lowest candidates, and this is the lowest of those that ended soundly, or the simplest that ties with it."}, "in_the_perfect_crystal": [{"form": "in place of Ir", "r²SCAN": {"site_without_the_guest": {"neighbours": "12 Ir at a mean 2.72 Å", "Voronoi_volume_A3": 14.2}, "guest_off_that_site_A": 0.62, "guest_to_neighbours_A": {"Ir": [2.34, 2.34, 2.34, 2.35, 2.83, 2.83, 2.83, 2.83]}, "guest_Voronoi_volume_A3": 14.2, "largest_move_of_the_host_A": 0.05, "guest_Bader_charge_e": -0.19}}], "at_the_boundary": [{"form": "in place of Ir, 0.6 Å from the plane", "r²SCAN": {"site_without_the_guest": {"neighbours": "10 Ir at a mean 2.68 Å", "Voronoi_volume_A3": 15.0}, "guest_off_that_site_A": 0.8, "guest_to_neighbours_A": {"Ir": [2.23, 2.24, 2.32, 2.39, 2.78]}, "guest_Voronoi_volume_A3": 15.2, "largest_move_of_the_host_A": 0.25, "guest_Bader_charge_e": -0.25, "segregation_energy_eV": -1.75}}, {"form": "in place of Ir, 0.6 Å from the plane", "r²SCAN": {"site_without_the_guest": {"neighbours": "10 Ir at a mean 2.68 Å", "Voronoi_volume_A3": 15.0}, "guest_off_that_site_A": 0.8, "guest_to_neighbours_A": {"Ir": [2.23, 2.24, 2.32, 2.39]}, "guest_Voronoi_volume_A3": 15.2, "largest_move_of_the_host_A": 0.25, "guest_Bader_charge_e": -0.25, "segregation_energy_eV": -1.71}}, {"form": "in place of Ir, 0.2 Å from the plane (the roomiest site)", "r²SCAN": {"site_without_the_guest": {"neighbours": "12 Ir at a mean 2.80 Å", "Voronoi_volume_A3": 15.9}, "guest_off_that_site_A": 0.7, "guest_to_neighbours_A": {"Ir": [2.37, 2.37, 2.37, 2.38, 2.93, 2.94, 2.95, 2.95]}, "guest_Voronoi_volume_A3": 16.0, "largest_move_of_the_host_A": 0.05, "guest_Bader_charge_e": -0.26, "segregation_energy_eV": -1.24}}, {"form": "in place of Ir, 2.4 Å from the plane (the tightest site)", "r²SCAN": {"site_without_the_guest": {"neighbours": "12 Ir at a mean 2.70 Å", "Voronoi_volume_A3": 13.9}, "guest_off_that_site_A": 0.67, "guest_to_neighbours_A": {"Ir": [2.3, 2.3, 2.3, 2.3, 2.84, 2.85, 2.85, 2.85]}, "guest_Voronoi_volume_A3": 14.0, "largest_move_of_the_host_A": 0.06, "guest_Bader_charge_e": -0.16, "segregation_energy_eV": -0.19}}], "lowest_form": {"segregation_energy_eV": {"r²SCAN": -1.75, "PBEsol": -1.63, "RPBE": -1.54}, "agreement": "The methods agree on the sign. In r²SCAN, PBEsol and RPBE the boundary binds the guest. They span 0.21 eV, or 12% of the largest."}, "cohesion": {"method": "The cell is parted at the weakest cut that was found for the clean boundary (others may be as weak) by 13 Å of vacuum, with a dipole correction, and relaxed. The change in the work of separation is the guest's energy on the faces less that in its lowest form at the boundary (Rice and Wang's measure), so a positive one strengthens it and a negative one embrittles it. This is ideal brittle parting, with no plasticity, and it matters only as far as the guest gathers there. r²SCAN relaxed 3 of the potential's forms on the faces.", "lab_check": "This sort passed its lab check, of the sign of a guest's effect on cohesion in metals. Most of those measurements are loose, and the size of the change is unchecked.", "with_the_guest_in_its_lowest_form_on_or_just_under_either_face": {"form": "added, 1.4 Å beyond the outermost plane of a face", "r²SCAN": {"guest_to_neighbours_A": {"Ir": [2.39, 2.39, 2.4, 2.4]}, "largest_move_of_the_host_A": 0.06, "guest_Bader_charge_e": -0.33, "change_in_work_function_eV": -0.12, "segregation_energy_eV": -5.54}, "change_in_work_of_separation_eV_per_guest": {"r²SCAN": -3.79, "PBEsol": -3.73, "RPBE": -3.55}, "at_this_coverage": {"r²SCAN": {"J_m2": -0.82, "percent_of_the_clean_work": -16.5}}, "agreement": "The methods agree on the sign. In r²SCAN, PBEsol and RPBE it lowers the work of separation of the boundary. They span 0.24 eV, or 6% of the largest."}, "with_the_guest_left_where_that_cut_finds_it": {"form": "1.4 Å beyond the outermost plane of a face, with one Ir site left empty on the other face", "r²SCAN": {"site_without_the_guest": {"neighbours": "8 Ir at a mean 2.68 Å"}, "guest_to_neighbours_A": {"Ir": [2.39, 2.39, 2.4, 2.4]}, "largest_move_of_the_host_A": 0.06, "guest_Bader_charge_e": -0.33, "change_in_work_function_eV": -0.12, "segregation_energy_eV": -4.86}, "change_in_work_of_separation_eV_per_guest": {"r²SCAN": -3.11, "PBEsol": -2.87, "RPBE": -2.93}, "at_this_coverage": {"r²SCAN": {"J_m2": -0.67, "percent_of_the_clean_work": -13.6}}, "agreement": "The methods agree on the sign. In r²SCAN, PBEsol and RPBE it lowers the work of this parting, which isn't the easiest. They span 0.24 eV, or 8% of the largest."}}, "structure": {"about": "The lowest form at the boundary, relaxed in r²SCAN, in Å, from the guest outwards. The boundary is normal to z.", "cell": [[6.079, 6.079, 0.0], [-6.079, 6.079, 0.0], [-1.223, -2.433, 27.438]], "atoms": "S 0.00 0.00 0.00; Ir 1.32 0.73 -1.64; Ir -1.37 -0.58 -1.67; Ir -1.81 1.34 0.56; Ir -0.59 -2.25 0.56; Ir -1.22 -0.46 2.46; Ir 0.04 1.97 2.38; Ir 1.25 -1.69 2.40; Ir 1.84 2.62 0.30; Ir -3.04 -1.06 0.54; Ir 3.08 -1.06 0.51; Ir 2.43 0.75 2.35; Ir 0.02 -2.97 -1.81; Ir 2.43 -1.75 -1.80; Ir 0.00 3.12 -1.79; Ir -2.47 1.95 -1.82; Ir 0.60 -1.12 -3.63; Ir -0.61 3.80 0.54; Ir -0.61 1.30 -3.63; Ir 1.83 -3.49 0.24; Ir 0.63 0.14 4.29; Ir -3.65 0.76 2.38; Ir -2.45 -2.90 2.37; Ir -3.70 -1.76 -1.82; Ir 3.64 1.94 -1.81; Ir 4.27 1.35 0.55; Ir -2.44 3.18 2.35; Ir -1.84 -2.33 -3.65; Ir 0.02 -4.10 2.36; Ir 3.04 0.09 -3.64; Ir -3.05 0.10 -3.67; Ir 1.80 2.50 -3.65; Ir -1.81 1.37 4.30; Ir -0.60 -2.30 4.30; Ir 4.88 -0.50 -1.51; Ir 1.22 4.38 2.37; Ir -4.86 0.72 -1.81; Ir 1.83 2.56 4.30; Ir 3.03 -1.07 4.30; Ir -3.05 -1.08 4.31; Ir 1.82 -3.55 -3.69; Ir 4.87 -0.47 2.41; Ir -5.49 0.14 0.54; Ir -1.82 3.76 -3.64; Ir -1.22 -0.51 -5.58; Ir 1.21 0.69 -5.57; Ir -0.61 3.79 4.31; Ir 1.83 -3.52 4.30; Ir -0.62 -4.77 -3.64; Ir 0.58 4.97 -3.64; Ir -0.02 -2.94 -5.57; Ir 2.43 -1.71 -5.57; Ir -1.21 -0.48 6.23; Ir -2.42 1.92 -5.57; Ir -0.01 3.13 -5.57; Ir 0.00 1.95 6.22; Ir 1.22 -1.69 6.23; Ir -1.82 -4.71 4.30; Ir 2.44 0.75 6.23; Ir 3.65 1.92 -5.58; Ir -5.46 0.14 4.32; Ir -3.65 0.76 6.22; Ir -2.43 -2.90 6.22; Ir -2.43 3.18 6.23; Ir 4.86 -0.51 -5.58; Ir -4.88 0.70 -5.59; Ir -0.02 -4.13 6.23; Ir 2.42 4.36 -5.57; Ir 0.60 -1.13 -7.50; Ir -0.60 1.32 -7.50; Ir 4.87 -0.49 6.23; Ir -1.85 -2.32 -7.50; Ir -4.85 -1.69 6.22; Ir -3.04 0.12 -7.50; Ir 3.03 0.12 -7.50; Ir 1.82 2.54 -7.50; Ir 0.61 0.13 8.15; Ir -1.83 1.34 8.15; Ir 1.83 -3.54 -7.49; Ir -0.60 -2.31 8.15; Ir -1.84 3.75 -7.50; Ir 1.82 2.57 8.14; Ir -3.03 -1.08 8.15; Ir 3.04 -1.07 8.15; Ir -0.60 3.77 8.15; Ir 0.60 4.96 -7.50; Ir 1.81 -3.51 8.14; Ir 5.48 1.33 -7.50; Ir -1.22 -0.50 -9.42; Ir 1.22 0.71 -9.42; Ir -1.82 -4.75 8.15; Ir -5.47 0.13 8.15; Ir -0.01 -2.93 -9.42; Ir 2.43 -1.70 -9.42; Ir -2.42 1.94 -9.42; Ir -0.02 3.15 -9.42; Ir -1.21 -0.48 10.09; Ir 0.00 1.94 10.08; Ir 3.65 1.94 -9.42; Ir 1.21 -1.69 10.08; Ir 2.42 0.73 10.09; Ir 4.86 -0.50 -9.42; Ir -4.87 0.71 -9.42; Ir 2.42 4.38 -9.42; Ir -2.43 -2.92 10.05; Ir -3.66 0.73 10.09; Ir -2.43 3.16 10.05; Ir 0.00 -4.14 10.08; Ir 4.88 -0.48 10.09; Ir -4.86 -1.69 10.08; Ir 0.60 -1.10 -11.36; Ir -0.61 1.32 -11.36; Ir -1.82 -2.30 -11.36; Ir 1.82 2.55 -11.32; Ir -3.03 0.11 -11.35; Ir 3.05 0.11 -11.36; Ir 1.82 -3.53 -11.32; Ir -1.82 3.77 -11.36; Ir -1.84 1.35 11.91; Ir -0.63 -2.32 11.91; Ir 0.60 0.12 12.22; Ir 1.84 2.56 11.92; Ir -3.03 -1.11 11.91; Ir 3.05 -1.11 11.91; Ir 0.59 4.98 -11.36; Ir -0.63 3.75 11.91; Ir 1.84 -3.52 11.92; Ir 5.47 1.32 -11.36; Ir -1.84 -4.73 11.91; Ir 1.23 0.74 -13.19; Ir 0.01 -2.93 -13.18; Ir 2.42 -1.72 -13.18; Ir -2.45 1.96 -13.18; Ir 0.01 3.15 -13.18; Ir -1.22 -0.49 -13.49; Ir 0.60 -5.96 12.22; Ir 3.63 1.96 -13.18; Ir -4.85 0.74 -13.19; Ir 2.42 4.36 -13.18; Ir 4.86 -0.49 -13.49"}, "run_times": ["relaxations with the learned potential PET-MAD, which propose the guest's sites, 3 runs (108 to 140 atoms): 92 to 408 s each on 16 vCPUs (AMD EPYC).", "r²SCAN relaxation, 4 runs (108 to 109 atoms): 135 to 284 s each on 8 vCPUs (AMD EPYC).", "r²SCAN single point, with a search for lower electronic states, in the DFT code (108 atoms): 302 s on 16 vCPUs (AMD EPYC).", "r²SCAN single point, with a search for lower electronic states, in the DFT code (108 atoms): 52 s on one H100.", "PBEsol stresses of the perfect crystal, for its lattice, in the DFT code (1 atoms): 5 s on 16 vCPUs (AMD EPYC).", "PBEsol single point, with a search for lower electronic states, in the DFT code, 2 runs (108 atoms): 139 to 240 s each on 8 vCPUs (AMD EPYC).", "RPBE stresses of the perfect crystal, for its lattice, in the DFT code (1 atoms): 5 s on 16 vCPUs (AMD EPYC).", "RPBE single point, with a search for lower electronic states, in the DFT code, 2 runs (108 atoms): 145 to 187 s each on 8 vCPUs (AMD EPYC).", "r²SCAN relaxation, 6 runs (140 to 141 atoms): 12 to 17 s each on one H200.", "r²SCAN relaxation, 11 runs (140 to 141 atoms): 220 to 492 s each on 16 vCPUs (AMD EPYC, Intel Xeon).", "r²SCAN single point, with a search for lower electronic states, in the DFT code, 12 runs (140 to 141 atoms): 54 to 82 s each on one H200.", "PBEsol single point, with a search for lower electronic states, in the DFT code, 5 runs (140 to 141 atoms): 21 to 29 s each on one H200.", "RPBE single point, with a search for lower electronic states, in the DFT code, 5 runs (140 to 141 atoms): 23 to 33 s each on one H200."]}